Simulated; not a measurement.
{"series": "Ni at the Σ5 (001) twist boundary of fcc metals", "what_changes": "the host", "about": "These values are gathered from the members' own records, and the series may have further members that aren't given here. A pair of members is compared in the methods that have both. The methods disagree on it if two put it in opposite orders, each by more than any stated margin, and it's otherwise too close to tell if one is within that margin. Signs are counted likewise. A percentage is null where the mean size is within the margin. Agreement between methods doesn't show that they're right.", "quantities": [{"quantity": "segregation energy, in eV: the guest's lowest form at the boundary less its lowest in the bulk, so negative where it's bound", "methods_and_checks": ["r²SCAN relaxations, from a learned potential's search, with the other methods as single points on those structures, scaled to their own lattices. They're at 0 K, with one guest in a small periodic cell. In our tests on 14 cases in metals, twice the area moved the lowest segregation energy by 0.04 eV on average (6% of the mean size, and at most 0.20 eV), and the change in the work of separation by 0.05 eV on average (5% of the mean size, and at most 0.39 eV). Harder searches on other potentials found a form over 0.05 eV lower, in the bulk or at the boundary, in none of 40 random cases, and on the faces in 1 of 40. This sort missed its lab check, of segregation energies in metals. Differences between guests' enthalpies in one metal were off by 0.43 eV, or 139% of their measured size. The median of three of our higher-energy boundaries stood for a polycrystal. Ours is the lowest site's energy at 0 K, while a measurement is made hot, and averages over many sites."], "members": [{"member": "Cu", "r²SCAN": 0.01, "PBEsol": 0.02, "RPBE": 0.01}, {"member": "Rh", "r²SCAN": -0.15, "PBEsol": -0.18, "RPBE": -0.15}], "agreement": {"margin": 0.05, "all methods": {"on_each_member's_sign": {"agree": 1, "disagree": 0, "too_close_to_tell": 1}, "on_each_pair's_order": {"agree": 1, "disagree": 0}}, "PBEsol against r²SCAN": {"on_each_member's_sign": {"agree": 1, "disagree": 0, "too_close_to_tell": 1}, "on_each_pair's_order": {"agree": 1, "disagree": 0}, "mean_difference": -0.01, "mean_absolute_difference_as_percent_of_the_mean_size": 25.0, "mean_absolute_difference_in_changes_between_members_as_percent_of_their_mean_size": 25.0}, "RPBE against r²SCAN": {"on_each_member's_sign": {"agree": 1, "disagree": 0, "too_close_to_tell": 1}, "on_each_pair's_order": {"agree": 1, "disagree": 0}, "mean_difference": 0.0, "mean_absolute_difference_as_percent_of_the_mean_size": 0.0, "mean_absolute_difference_in_changes_between_members_as_percent_of_their_mean_size": 0.0}}}, {"quantity": "change in the ideal work of separation, in eV for each guest, when the boundary is parted into two free faces, with the guest in its lowest form on or just under either face", "methods_and_checks": ["r²SCAN relaxations, from a learned potential's search, with the other methods as single points on those structures, scaled to their own lattices. They're at 0 K, with one guest in a small periodic cell. In our tests on 14 cases in metals, twice the area moved the lowest segregation energy by 0.04 eV on average (6% of the mean size, and at most 0.20 eV), and the change in the work of separation by 0.05 eV on average (5% of the mean size, and at most 0.39 eV). Harder searches on other potentials found a form over 0.05 eV lower, in the bulk or at the boundary, in none of 40 random cases, and on the faces in 1 of 40. This sort passed its lab check, of the sign of a guest's effect on cohesion in metals. Most of those measurements are loose, and the size of the change is unchecked."], "members": [{"member": "Cu", "r²SCAN": -0.03, "PBEsol": -0.03, "RPBE": -0.03}, {"member": "Rh", "r²SCAN": -0.02, "PBEsol": -0.07, "RPBE": -0.05}], "agreement": {"margin": 0.05, "all methods": {"on_each_member's_sign": {"agree": 0, "disagree": 0, "too_close_to_tell": 2}, "on_each_pair's_order": {"agree": 0, "disagree": 0, "too_close_to_tell": 1}}, "PBEsol against r²SCAN": {"on_each_member's_sign": {"agree": 0, "disagree": 0, "too_close_to_tell": 2}, "on_each_pair's_order": {"agree": 0, "disagree": 0, "too_close_to_tell": 1}, "mean_difference": -0.025, "mean_absolute_difference_as_percent_of_the_mean_size": null, "mean_absolute_difference_in_changes_between_members_as_percent_of_their_mean_size": null}, "RPBE against r²SCAN": {"on_each_member's_sign": {"agree": 0, "disagree": 0, "too_close_to_tell": 2}, "on_each_pair's_order": {"agree": 0, "disagree": 0, "too_close_to_tell": 1}, "mean_difference": -0.015, "mean_absolute_difference_as_percent_of_the_mean_size": null, "mean_absolute_difference_in_changes_between_members_as_percent_of_their_mean_size": null}}}]}